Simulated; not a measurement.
{"series": "Thermal ALD from Ni(Me-amd)2 and Al(N(CH3)2)3 and then H2", "what_changes": "the film or its face", "about": "These values are gathered from the members' own records, and the series may have further members that aren't given here. A pair of members is compared in the methods that have both. The methods disagree on it if two put it in opposite orders, each by more than any stated margin, and it's otherwise too close to tell if one is within that margin. Signs are counted likewise. A percentage is null where the mean size is within the margin. Agreement between methods doesn't show that they're right.", "quantities": [{"quantity": "the lowest temperature at which the precursor by itself goes on depositing its metal, or a carbide, nitride, oxide or phosphide of it, in K", "methods_and_checks": ["Our own mean-field simulations of thermal ALD on one face of the film, every 25 °C from 50 to 650 °C, with rate constants from plane-wave DFT: rev-vdW-DF2's structures and vibrations, and each functional's single points. Doses are 10 Pa of the precursor for 2 s and 100 Pa of each co-reactant for 10 s. optB88-vdW is close kin to rev-vdW-DF2, and RPBE has no dispersion, which can give a molecule a false barrier to landing. The model has only the film's own surface and buries free carbon only where a quantity says so, so it can miss the decomposition that ends a real window. It assumes that by-products never return, so that an uphill cycle can run, that a dose of Si or B limits itself, and that just one layer of a compound film can react in a cycle, and mixes freely. It also assumes that H and a co-reactant's own species don't crowd the precursor's, though in DFT's layers they do. Many windows rest on that, so a note gives rev-vdW-DF2's value with shared crowding where it differs. Each cycle has its own list of steps, whose choice can change a carbon-bearing precursor's growth hundreds of times, and decide whether there is any. A full layer can jam, since a step's products need their whole size in it, which can give a false lack of growth. Growth can be very sensitive to those sizes: making one residue 7% smaller cut one cycle's a hundredfold, and giving fragments that differ only in H their own sizes, in place of one, moved some onsets by over 200 K, in several functionals alike. Growth counts as the film's where it's near its composition, the precursor doesn't go on depositing with its residues, and no one foreign solid stays favoured, with over one atom a nm² of its foreign elements on the face, through all the doses (in unlimited growth, the precursor's) of the last cycle, or of most of the last ones where they swing. One usually is after some dose, so a real film may be impure. Growth doesn't count as self-limited where a longer dose of the precursor, or of a co-reactant with Al or Zn, was found to raise the deposit steeply, to several layers. All four functionals put every checked deposition from a halide, a carbonyl or RuO4 too far uphill, by about half of its enthalpy's mean size, so a lack of growth, or etching, may be false even where they agree. This model missed our pass mark against published processes (70% of each outcome right, and temperatures within 50 K, better than guessing their median and 75% in order). So did an earlier version, whose cases guided its changes. It ran at its own doses, on flat faces, and is fitted to no case, but wasn't built blind to any. Growth counted, self-limited or not, at any temperature that the paper tried, unless one foreign solid stayed favoured. The figures are rev-vdW-DF2's. Its new cases are too few for a pass. Of 6 processes that grew the metal, it grew it in 3, but all of those are just old cases with one more dose. In 6 that grew an oxide or a nitride, it grew no metal, but nothing else either. For 7 precursors, its temperatures of decomposition were a mean 219 K from the published ones (42% of the absolute temperature; +162 K with its sign), or 120 K (23%; +40 K) if their carbon can become graphite, against 85 K for guessing their median. Many of the published ones are only upper bounds, and one is disputed. On the old cases, which are no test of the changes, it grew the metal in 19 of the 24 that did (RPBE in 4, and rev-vdW-DF2 in 2 if every adsorbate crowds every other), and wrongly in 3 of the 11 that didn't. It was off by 78 K (16%; +58 K) in 18 lowest reported temperatures of growth, against 47 K for guessing, and by 267 K (50%; +255 K) in 8 of decomposition, or 126 K (24%; +37 K) with graphite, against 86 K. Temperatures outside 50 to 650 °C count as those ends, and without graphite 9 of the 15 precursors didn't decompose below 650 °C. Most of the processes that grew the metal burn the ligands of Ru, Rh or Ir, and none confirms the model's growth from a chloride, or of a silicide or an aluminide. The model also missed our pass mark on published processes for Co, Cu, Ni, Pt, W and four nitrides, with no silicide or aluminide among them. They were listed beforehand, but the model was then changed after runs on closely related cycles, and a few weren't calculated. In rev-vdW-DF2 it grew the metal in 13 of 15 that did (7 if every adsorbate crowds every other, and 4 in RPBE), though two of those were only a Cu precursor's own decomposition. The count stayed at 13 until more of nitrogen's steps were added, which made it 14, but that came after these results had been seen, so the gain is no test. It grew the metal in just 2 of 12 more that had been set aside as poorer tests. It grew a conducting nitride in 2 of 10 that did, and only from 450 °C. Of 28 that gave an oxide, another nitride or nothing, it wrongly grew the conductor in 11 (4 with that crowding), and nothing in 14. With O₂ or O₃ as the only co-reactant, all 12 processes of Co, Cu, Ni and W really gave oxides, but it gave the metal in 7. It was off by a mean 122 K (23% of the absolute temperature; +89 K with its sign) in 11 lowest reported temperatures of growth, most of all on the nitrides, against 79 K for guessing their median. In 11 temperatures of decomposition, many only bounds and none on Cu or Ni, it was off by 264 K (51%; +264 K), or 135 K (26%; +84 K) with graphite, against 66 K. Those figures count as 650 °C the 2 that didn't grow below that, and the 7 that didn't decompose (1 with graphite)."], "members": [{"member": "NiAl(100)", "note": "Perhaps lower in rev-vdW-DF2. With shared crowding, 448 K. Any metal from the precursor by itself grows at this compound face's rates, though it would soon cover the face, so such growth may be false. As the precursor lands, a ligand already lets go of much of its hold on the metal, so its binding includes that, and its first barriers aren't those of the whole molecule. Whether a search finds such a form is partly chance, and can make similar precursors' binding differ by over 2 eV. The precursor's carbon has no sink in the model's main runs, so any that stays shuts the face, and limits the growth by assumption. A lack of deposition by the precursor alone, or a window's upper end, is therefore no sign that it's stable. In the other limit, if its carbon can also become graphite with no barrier, which may be too easy, the precursor alone first goes on depositing at 50 °C in rev-vdW-DF2. Only bare C atoms and chains become graphite, so any other fragments can jam the face, and delay that by over 100 K. Near or below the simulated amounts of NH* and N*, DFT's layers rebuild the face or react, so their saturation is unsure, and a real face may go on reacting.", "r²SCAN+rVV10": 373.0, "optB88-vdW": 348.0, "RPBE": 348.0}, {"member": "NiAl(110)", "note": "With shared crowding, 398 K. Any metal from the precursor by itself grows at this compound face's rates, though it would soon cover the face, so such growth may be false. As the precursor lands, a ligand already lets go of much of its hold on the metal, so its binding includes that, and its first barriers aren't those of the whole molecule. Whether a search finds such a form is partly chance, and can make similar precursors' binding differ by over 2 eV. The precursor's carbon has no sink in the model's main runs, so any that stays shuts the face, and limits the growth by assumption. A lack of deposition by the precursor alone, or a window's upper end, is therefore no sign that it's stable. In the other limit, if its carbon can also become graphite with no barrier, which may be too easy, the precursor alone first goes on depositing at 75 °C in rev-vdW-DF2. Only bare C atoms and chains become graphite, so any other fragments can jam the face, and delay that by over 100 K.", "rev-vdW-DF2": 348.0, "r²SCAN+rVV10": 598.0, "optB88-vdW": 398.0, "RPBE": 473.0}, {"member": "Ni₂Al₃(10-11)", "note": "No temperature can be given in r²SCAN+rVV10 and optB88-vdW. With shared crowding, none. Any metal from the precursor by itself grows at this compound face's rates, though it would soon cover the face, so such growth may be false. As the precursor lands, a ligand already lets go of much of its hold on the metal, so its binding includes that, and its first barriers aren't those of the whole molecule. Whether a search finds such a form is partly chance, and can make similar precursors' binding differ by over 2 eV. The precursor's carbon has no sink in the model's main runs, so any that stays shuts the face, and limits the growth by assumption. A lack of deposition by the precursor alone, or a window's upper end, is therefore no sign that it's stable. In the other limit, if its carbon can also become graphite with no barrier, which may be too easy, the precursor alone first goes on depositing at 100 °C in rev-vdW-DF2. Only bare C atoms and chains become graphite, so any other fragments can jam the face, and delay that by over 100 K. Near or below the simulated amounts of C* and N*, DFT's layers rebuild the face or react, so their saturation is unsure, and a real face may go on reacting.", "rev-vdW-DF2": 373.0, "RPBE": 373.0}]}, {"quantity": "the lowest temperature at which one dose of the precursor by itself leaves a C atom a nm² in broken ligands, in K", "methods_and_checks": ["Our own mean-field simulations of thermal ALD on one face of the film, every 25 °C from 50 to 650 °C, with rate constants from plane-wave DFT: rev-vdW-DF2's structures and vibrations, and each functional's single points. Doses are 10 Pa of the precursor for 2 s and 100 Pa of each co-reactant for 10 s. optB88-vdW is close kin to rev-vdW-DF2, and RPBE has no dispersion, which can give a molecule a false barrier to landing. The model has only the film's own surface and buries free carbon only where a quantity says so, so it can miss the decomposition that ends a real window. It assumes that by-products never return, so that an uphill cycle can run, that a dose of Si or B limits itself, and that just one layer of a compound film can react in a cycle, and mixes freely. It also assumes that H and a co-reactant's own species don't crowd the precursor's, though in DFT's layers they do. Many windows rest on that, so a note gives rev-vdW-DF2's value with shared crowding where it differs. Each cycle has its own list of steps, whose choice can change a carbon-bearing precursor's growth hundreds of times, and decide whether there is any. A full layer can jam, since a step's products need their whole size in it, which can give a false lack of growth. Growth can be very sensitive to those sizes: making one residue 7% smaller cut one cycle's a hundredfold, and giving fragments that differ only in H their own sizes, in place of one, moved some onsets by over 200 K, in several functionals alike. Growth counts as the film's where it's near its composition, the precursor doesn't go on depositing with its residues, and no one foreign solid stays favoured, with over one atom a nm² of its foreign elements on the face, through all the doses (in unlimited growth, the precursor's) of the last cycle, or of most of the last ones where they swing. One usually is after some dose, so a real film may be impure. Growth doesn't count as self-limited where a longer dose of the precursor, or of a co-reactant with Al or Zn, was found to raise the deposit steeply, to several layers. All four functionals put every checked deposition from a halide, a carbonyl or RuO4 too far uphill, by about half of its enthalpy's mean size, so a lack of growth, or etching, may be false even where they agree. This model missed our pass mark against published processes (70% of each outcome right, and temperatures within 50 K, better than guessing their median and 75% in order). So did an earlier version, whose cases guided its changes. It ran at its own doses, on flat faces, and is fitted to no case, but wasn't built blind to any. Growth counted, self-limited or not, at any temperature that the paper tried, unless one foreign solid stayed favoured. The figures are rev-vdW-DF2's. Its new cases are too few for a pass. Of 6 processes that grew the metal, it grew it in 3, but all of those are just old cases with one more dose. In 6 that grew an oxide or a nitride, it grew no metal, but nothing else either. For 7 precursors, its temperatures of decomposition were a mean 219 K from the published ones (42% of the absolute temperature; +162 K with its sign), or 120 K (23%; +40 K) if their carbon can become graphite, against 85 K for guessing their median. Many of the published ones are only upper bounds, and one is disputed. On the old cases, which are no test of the changes, it grew the metal in 19 of the 24 that did (RPBE in 4, and rev-vdW-DF2 in 2 if every adsorbate crowds every other), and wrongly in 3 of the 11 that didn't. It was off by 78 K (16%; +58 K) in 18 lowest reported temperatures of growth, against 47 K for guessing, and by 267 K (50%; +255 K) in 8 of decomposition, or 126 K (24%; +37 K) with graphite, against 86 K. Temperatures outside 50 to 650 °C count as those ends, and without graphite 9 of the 15 precursors didn't decompose below 650 °C. Most of the processes that grew the metal burn the ligands of Ru, Rh or Ir, and none confirms the model's growth from a chloride, or of a silicide or an aluminide. The model also missed our pass mark on published processes for Co, Cu, Ni, Pt, W and four nitrides, with no silicide or aluminide among them. They were listed beforehand, but the model was then changed after runs on closely related cycles, and a few weren't calculated. In rev-vdW-DF2 it grew the metal in 13 of 15 that did (7 if every adsorbate crowds every other, and 4 in RPBE), though two of those were only a Cu precursor's own decomposition. The count stayed at 13 until more of nitrogen's steps were added, which made it 14, but that came after these results had been seen, so the gain is no test. It grew the metal in just 2 of 12 more that had been set aside as poorer tests. It grew a conducting nitride in 2 of 10 that did, and only from 450 °C. Of 28 that gave an oxide, another nitride or nothing, it wrongly grew the conductor in 11 (4 with that crowding), and nothing in 14. With O₂ or O₃ as the only co-reactant, all 12 processes of Co, Cu, Ni and W really gave oxides, but it gave the metal in 7. It was off by a mean 122 K (23% of the absolute temperature; +89 K with its sign) in 11 lowest reported temperatures of growth, most of all on the nitrides, against 79 K for guessing their median. In 11 temperatures of decomposition, many only bounds and none on Cu or Ni, it was off by 264 K (51%; +264 K), or 135 K (26%; +84 K) with graphite, against 66 K. Those figures count as 650 °C the 2 that didn't grow below that, and the 7 that didn't decompose (1 with graphite)."], "members": [{"member": "NiAl(100)", "note": "Perhaps lower in rev-vdW-DF2, r²SCAN+rVV10, optB88-vdW and RPBE. Any metal from the precursor by itself grows at this compound face's rates, though it would soon cover the face, so such growth may be false. As the precursor lands, a ligand already lets go of much of its hold on the metal, so its binding includes that, and its first barriers aren't those of the whole molecule. Whether a search finds such a form is partly chance, and can make similar precursors' binding differ by over 2 eV. The precursor's carbon has no sink in the model's main runs, so any that stays shuts the face, and limits the growth by assumption. A lack of deposition by the precursor alone, or a window's upper end, is therefore no sign that it's stable. In the other limit, if its carbon can also become graphite with no barrier, which may be too easy, the precursor alone first goes on depositing at 50 °C in rev-vdW-DF2. Only bare C atoms and chains become graphite, so any other fragments can jam the face, and delay that by over 100 K. Near or below the simulated amounts of NH* and N*, DFT's layers rebuild the face or react, so their saturation is unsure, and a real face may go on reacting."}, {"member": "NiAl(110)", "note": "None up to 923 K in RPBE. Perhaps lower in r²SCAN+rVV10. With shared crowding, 398 K. Any metal from the precursor by itself grows at this compound face's rates, though it would soon cover the face, so such growth may be false. As the precursor lands, a ligand already lets go of much of its hold on the metal, so its binding includes that, and its first barriers aren't those of the whole molecule. Whether a search finds such a form is partly chance, and can make similar precursors' binding differ by over 2 eV. The precursor's carbon has no sink in the model's main runs, so any that stays shuts the face, and limits the growth by assumption. A lack of deposition by the precursor alone, or a window's upper end, is therefore no sign that it's stable. In the other limit, if its carbon can also become graphite with no barrier, which may be too easy, the precursor alone first goes on depositing at 75 °C in rev-vdW-DF2. Only bare C atoms and chains become graphite, so any other fragments can jam the face, and delay that by over 100 K.", "rev-vdW-DF2": 348.0, "optB88-vdW": 398.0}, {"member": "Ni₂Al₃(10-11)", "note": "Perhaps lower in rev-vdW-DF2, r²SCAN+rVV10, optB88-vdW and RPBE. Any metal from the precursor by itself grows at this compound face's rates, though it would soon cover the face, so such growth may be false. As the precursor lands, a ligand already lets go of much of its hold on the metal, so its binding includes that, and its first barriers aren't those of the whole molecule. Whether a search finds such a form is partly chance, and can make similar precursors' binding differ by over 2 eV. The precursor's carbon has no sink in the model's main runs, so any that stays shuts the face, and limits the growth by assumption. A lack of deposition by the precursor alone, or a window's upper end, is therefore no sign that it's stable. In the other limit, if its carbon can also become graphite with no barrier, which may be too easy, the precursor alone first goes on depositing at 100 °C in rev-vdW-DF2. Only bare C atoms and chains become graphite, so any other fragments can jam the face, and delay that by over 100 K. Near or below the simulated amounts of C* and N*, DFT's layers rebuild the face or react, so their saturation is unsure, and a real face may go on reacting."}]}, {"quantity": "the lowest temperature at which the precursor by itself goes on depositing if its carbon can also become graphite with no barrier, in K", "methods_and_checks": ["Our own mean-field simulations of thermal ALD on one face of the film, every 25 °C from 50 to 650 °C, with rate constants from plane-wave DFT: rev-vdW-DF2's structures and vibrations, and each functional's single points. Doses are 10 Pa of the precursor for 2 s and 100 Pa of each co-reactant for 10 s. optB88-vdW is close kin to rev-vdW-DF2, and RPBE has no dispersion, which can give a molecule a false barrier to landing. The model has only the film's own surface and buries free carbon only where a quantity says so, so it can miss the decomposition that ends a real window. It assumes that by-products never return, so that an uphill cycle can run, that a dose of Si or B limits itself, and that just one layer of a compound film can react in a cycle, and mixes freely. It also assumes that H and a co-reactant's own species don't crowd the precursor's, though in DFT's layers they do. Many windows rest on that, so a note gives rev-vdW-DF2's value with shared crowding where it differs. Each cycle has its own list of steps, whose choice can change a carbon-bearing precursor's growth hundreds of times, and decide whether there is any. A full layer can jam, since a step's products need their whole size in it, which can give a false lack of growth. Growth can be very sensitive to those sizes: making one residue 7% smaller cut one cycle's a hundredfold, and giving fragments that differ only in H their own sizes, in place of one, moved some onsets by over 200 K, in several functionals alike. Growth counts as the film's where it's near its composition, the precursor doesn't go on depositing with its residues, and no one foreign solid stays favoured, with over one atom a nm² of its foreign elements on the face, through all the doses (in unlimited growth, the precursor's) of the last cycle, or of most of the last ones where they swing. One usually is after some dose, so a real film may be impure. Growth doesn't count as self-limited where a longer dose of the precursor, or of a co-reactant with Al or Zn, was found to raise the deposit steeply, to several layers. All four functionals put every checked deposition from a halide, a carbonyl or RuO4 too far uphill, by about half of its enthalpy's mean size, so a lack of growth, or etching, may be false even where they agree. This model missed our pass mark against published processes (70% of each outcome right, and temperatures within 50 K, better than guessing their median and 75% in order). So did an earlier version, whose cases guided its changes. It ran at its own doses, on flat faces, and is fitted to no case, but wasn't built blind to any. Growth counted, self-limited or not, at any temperature that the paper tried, unless one foreign solid stayed favoured. The figures are rev-vdW-DF2's. Its new cases are too few for a pass. Of 6 processes that grew the metal, it grew it in 3, but all of those are just old cases with one more dose. In 6 that grew an oxide or a nitride, it grew no metal, but nothing else either. For 7 precursors, its temperatures of decomposition were a mean 219 K from the published ones (42% of the absolute temperature; +162 K with its sign), or 120 K (23%; +40 K) if their carbon can become graphite, against 85 K for guessing their median. Many of the published ones are only upper bounds, and one is disputed. On the old cases, which are no test of the changes, it grew the metal in 19 of the 24 that did (RPBE in 4, and rev-vdW-DF2 in 2 if every adsorbate crowds every other), and wrongly in 3 of the 11 that didn't. It was off by 78 K (16%; +58 K) in 18 lowest reported temperatures of growth, against 47 K for guessing, and by 267 K (50%; +255 K) in 8 of decomposition, or 126 K (24%; +37 K) with graphite, against 86 K. Temperatures outside 50 to 650 °C count as those ends, and without graphite 9 of the 15 precursors didn't decompose below 650 °C. Most of the processes that grew the metal burn the ligands of Ru, Rh or Ir, and none confirms the model's growth from a chloride, or of a silicide or an aluminide. The model also missed our pass mark on published processes for Co, Cu, Ni, Pt, W and four nitrides, with no silicide or aluminide among them. They were listed beforehand, but the model was then changed after runs on closely related cycles, and a few weren't calculated. In rev-vdW-DF2 it grew the metal in 13 of 15 that did (7 if every adsorbate crowds every other, and 4 in RPBE), though two of those were only a Cu precursor's own decomposition. The count stayed at 13 until more of nitrogen's steps were added, which made it 14, but that came after these results had been seen, so the gain is no test. It grew the metal in just 2 of 12 more that had been set aside as poorer tests. It grew a conducting nitride in 2 of 10 that did, and only from 450 °C. Of 28 that gave an oxide, another nitride or nothing, it wrongly grew the conductor in 11 (4 with that crowding), and nothing in 14. With O₂ or O₃ as the only co-reactant, all 12 processes of Co, Cu, Ni and W really gave oxides, but it gave the metal in 7. It was off by a mean 122 K (23% of the absolute temperature; +89 K with its sign) in 11 lowest reported temperatures of growth, most of all on the nitrides, against 79 K for guessing their median. In 11 temperatures of decomposition, many only bounds and none on Cu or Ni, it was off by 264 K (51%; +264 K), or 135 K (26%; +84 K) with graphite, against 66 K. Those figures count as 650 °C the 2 that didn't grow below that, and the 7 that didn't decompose (1 with graphite)."], "members": [{"member": "NiAl(100)", "note": "Perhaps lower in rev-vdW-DF2. With shared crowding, 448 K. Any metal from the precursor by itself grows at this compound face's rates, though it would soon cover the face, so such growth may be false. As the precursor lands, a ligand already lets go of much of its hold on the metal, so its binding includes that, and its first barriers aren't those of the whole molecule. Whether a search finds such a form is partly chance, and can make similar precursors' binding differ by over 2 eV. The precursor's carbon has no sink in the model's main runs, so any that stays shuts the face, and limits the growth by assumption. A lack of deposition by the precursor alone, or a window's upper end, is therefore no sign that it's stable. In the other limit, if its carbon can also become graphite with no barrier, which may be too easy, the precursor alone first goes on depositing at 50 °C in rev-vdW-DF2. Only bare C atoms and chains become graphite, so any other fragments can jam the face, and delay that by over 100 K. Near or below the simulated amounts of NH* and N*, DFT's layers rebuild the face or react, so their saturation is unsure, and a real face may go on reacting.", "r²SCAN+rVV10": 373.0, "optB88-vdW": 348.0, "RPBE": 348.0}, {"member": "NiAl(110)", "note": "With shared crowding, 398 K. Any metal from the precursor by itself grows at this compound face's rates, though it would soon cover the face, so such growth may be false. As the precursor lands, a ligand already lets go of much of its hold on the metal, so its binding includes that, and its first barriers aren't those of the whole molecule. Whether a search finds such a form is partly chance, and can make similar precursors' binding differ by over 2 eV. The precursor's carbon has no sink in the model's main runs, so any that stays shuts the face, and limits the growth by assumption. A lack of deposition by the precursor alone, or a window's upper end, is therefore no sign that it's stable. In the other limit, if its carbon can also become graphite with no barrier, which may be too easy, the precursor alone first goes on depositing at 75 °C in rev-vdW-DF2. Only bare C atoms and chains become graphite, so any other fragments can jam the face, and delay that by over 100 K.", "rev-vdW-DF2": 348.0, "r²SCAN+rVV10": 598.0, "optB88-vdW": 398.0, "RPBE": 473.0}, {"member": "Ni₂Al₃(10-11)", "note": "No temperature can be given in r²SCAN+rVV10 and optB88-vdW. With shared crowding, none. Any metal from the precursor by itself grows at this compound face's rates, though it would soon cover the face, so such growth may be false. As the precursor lands, a ligand already lets go of much of its hold on the metal, so its binding includes that, and its first barriers aren't those of the whole molecule. Whether a search finds such a form is partly chance, and can make similar precursors' binding differ by over 2 eV. The precursor's carbon has no sink in the model's main runs, so any that stays shuts the face, and limits the growth by assumption. A lack of deposition by the precursor alone, or a window's upper end, is therefore no sign that it's stable. In the other limit, if its carbon can also become graphite with no barrier, which may be too easy, the precursor alone first goes on depositing at 100 °C in rev-vdW-DF2. Only bare C atoms and chains become graphite, so any other fragments can jam the face, and delay that by over 100 K. Near or below the simulated amounts of C* and N*, DFT's layers rebuild the face or react, so their saturation is unsure, and a real face may go on reacting.", "rev-vdW-DF2": 373.0, "RPBE": 373.0}]}, {"quantity": "the width of the film's window of self-limited growth up to 400 °C, in K (25 for each temperature in it)", "methods_and_checks": ["Our own mean-field simulations of thermal ALD on one face of the film, every 25 °C from 50 to 650 °C, with rate constants from plane-wave DFT: rev-vdW-DF2's structures and vibrations, and each functional's single points. Doses are 10 Pa of the precursor for 2 s and 100 Pa of each co-reactant for 10 s. optB88-vdW is close kin to rev-vdW-DF2, and RPBE has no dispersion, which can give a molecule a false barrier to landing. The model has only the film's own surface and buries free carbon only where a quantity says so, so it can miss the decomposition that ends a real window. It assumes that by-products never return, so that an uphill cycle can run, that a dose of Si or B limits itself, and that just one layer of a compound film can react in a cycle, and mixes freely. It also assumes that H and a co-reactant's own species don't crowd the precursor's, though in DFT's layers they do. Many windows rest on that, so a note gives rev-vdW-DF2's value with shared crowding where it differs. Each cycle has its own list of steps, whose choice can change a carbon-bearing precursor's growth hundreds of times, and decide whether there is any. A full layer can jam, since a step's products need their whole size in it, which can give a false lack of growth. Growth can be very sensitive to those sizes: making one residue 7% smaller cut one cycle's a hundredfold, and giving fragments that differ only in H their own sizes, in place of one, moved some onsets by over 200 K, in several functionals alike. Growth counts as the film's where it's near its composition, the precursor doesn't go on depositing with its residues, and no one foreign solid stays favoured, with over one atom a nm² of its foreign elements on the face, through all the doses (in unlimited growth, the precursor's) of the last cycle, or of most of the last ones where they swing. One usually is after some dose, so a real film may be impure. Growth doesn't count as self-limited where a longer dose of the precursor, or of a co-reactant with Al or Zn, was found to raise the deposit steeply, to several layers. All four functionals put every checked deposition from a halide, a carbonyl or RuO4 too far uphill, by about half of its enthalpy's mean size, so a lack of growth, or etching, may be false even where they agree. This model missed our pass mark against published processes (70% of each outcome right, and temperatures within 50 K, better than guessing their median and 75% in order). So did an earlier version, whose cases guided its changes. It ran at its own doses, on flat faces, and is fitted to no case, but wasn't built blind to any. Growth counted, self-limited or not, at any temperature that the paper tried, unless one foreign solid stayed favoured. The figures are rev-vdW-DF2's. Its new cases are too few for a pass. Of 6 processes that grew the metal, it grew it in 3, but all of those are just old cases with one more dose. In 6 that grew an oxide or a nitride, it grew no metal, but nothing else either. For 7 precursors, its temperatures of decomposition were a mean 219 K from the published ones (42% of the absolute temperature; +162 K with its sign), or 120 K (23%; +40 K) if their carbon can become graphite, against 85 K for guessing their median. Many of the published ones are only upper bounds, and one is disputed. On the old cases, which are no test of the changes, it grew the metal in 19 of the 24 that did (RPBE in 4, and rev-vdW-DF2 in 2 if every adsorbate crowds every other), and wrongly in 3 of the 11 that didn't. It was off by 78 K (16%; +58 K) in 18 lowest reported temperatures of growth, against 47 K for guessing, and by 267 K (50%; +255 K) in 8 of decomposition, or 126 K (24%; +37 K) with graphite, against 86 K. Temperatures outside 50 to 650 °C count as those ends, and without graphite 9 of the 15 precursors didn't decompose below 650 °C. Most of the processes that grew the metal burn the ligands of Ru, Rh or Ir, and none confirms the model's growth from a chloride, or of a silicide or an aluminide. The model also missed our pass mark on published processes for Co, Cu, Ni, Pt, W and four nitrides, with no silicide or aluminide among them. They were listed beforehand, but the model was then changed after runs on closely related cycles, and a few weren't calculated. In rev-vdW-DF2 it grew the metal in 13 of 15 that did (7 if every adsorbate crowds every other, and 4 in RPBE), though two of those were only a Cu precursor's own decomposition. The count stayed at 13 until more of nitrogen's steps were added, which made it 14, but that came after these results had been seen, so the gain is no test. It grew the metal in just 2 of 12 more that had been set aside as poorer tests. It grew a conducting nitride in 2 of 10 that did, and only from 450 °C. Of 28 that gave an oxide, another nitride or nothing, it wrongly grew the conductor in 11 (4 with that crowding), and nothing in 14. With O₂ or O₃ as the only co-reactant, all 12 processes of Co, Cu, Ni and W really gave oxides, but it gave the metal in 7. It was off by a mean 122 K (23% of the absolute temperature; +89 K with its sign) in 11 lowest reported temperatures of growth, most of all on the nitrides, against 79 K for guessing their median. In 11 temperatures of decomposition, many only bounds and none on Cu or Ni, it was off by 264 K (51%; +264 K), or 135 K (26%; +84 K) with graphite, against 66 K. Those figures count as 650 °C the 2 that didn't grow below that, and the 7 that didn't decompose (1 with graphite)."], "members": [{"member": "NiAl(100)", "note": "Any metal from the precursor by itself grows at this compound face's rates, though it would soon cover the face, so such growth may be false. As the precursor lands, a ligand already lets go of much of its hold on the metal, so its binding includes that, and its first barriers aren't those of the whole molecule. Whether a search finds such a form is partly chance, and can make similar precursors' binding differ by over 2 eV. The precursor's carbon has no sink in the model's main runs, so any that stays shuts the face, and limits the growth by assumption. A lack of deposition by the precursor alone, or a window's upper end, is therefore no sign that it's stable. In the other limit, if its carbon can also become graphite with no barrier, which may be too easy, the precursor alone first goes on depositing at 50 °C in rev-vdW-DF2. Only bare C atoms and chains become graphite, so any other fragments can jam the face, and delay that by over 100 K. Growth counts as self-limited at 300 °C in r²SCAN+rVV10; 400 to 425 °C in optB88-vdW, though it's unlimited at a lower temperature. Only thresholds tell the two apart, so it may still rise in step with the dose. In rev-vdW-DF2 at 350 to 400 °C a dose converts or removes nearly all of the main solid in the one layer within reach, so with a deeper reach it might go on. Near or below the simulated amounts of NH* and N*, DFT's layers rebuild the face or react, so their saturation is unsure, and a real face may go on reacting.", "rev-vdW-DF2": 0.0, "r²SCAN+rVV10": 0.0, "optB88-vdW": 0.0, "RPBE": 0.0}, {"member": "NiAl(110)", "note": "Any metal from the precursor by itself grows at this compound face's rates, though it would soon cover the face, so such growth may be false. As the precursor lands, a ligand already lets go of much of its hold on the metal, so its binding includes that, and its first barriers aren't those of the whole molecule. Whether a search finds such a form is partly chance, and can make similar precursors' binding differ by over 2 eV. The precursor's carbon has no sink in the model's main runs, so any that stays shuts the face, and limits the growth by assumption. A lack of deposition by the precursor alone, or a window's upper end, is therefore no sign that it's stable. In the other limit, if its carbon can also become graphite with no barrier, which may be too easy, the precursor alone first goes on depositing at 75 °C in rev-vdW-DF2. Only bare C atoms and chains become graphite, so any other fragments can jam the face, and delay that by over 100 K. At 300 °C in r²SCAN+rVV10 the cycles don't settle, but swing, and their mean is given. Such swings need the model's uniform layer, and may not be real. In rev-vdW-DF2 at 350 to 400 °C a dose converts or removes nearly all of the main solid in the one layer within reach, so with a deeper reach it might go on.", "rev-vdW-DF2": 0.0, "r²SCAN+rVV10": 0.0, "optB88-vdW": 0.0, "RPBE": 0.0}, {"member": "Ni₂Al₃(10-11)", "note": "Any metal from the precursor by itself grows at this compound face's rates, though it would soon cover the face, so such growth may be false. As the precursor lands, a ligand already lets go of much of its hold on the metal, so its binding includes that, and its first barriers aren't those of the whole molecule. Whether a search finds such a form is partly chance, and can make similar precursors' binding differ by over 2 eV. The precursor's carbon has no sink in the model's main runs, so any that stays shuts the face, and limits the growth by assumption. A lack of deposition by the precursor alone, or a window's upper end, is therefore no sign that it's stable. In the other limit, if its carbon can also become graphite with no barrier, which may be too easy, the precursor alone first goes on depositing at 100 °C in rev-vdW-DF2. Only bare C atoms and chains become graphite, so any other fragments can jam the face, and delay that by over 100 K. At 225 °C in r²SCAN+rVV10, where no growth is given, Ni starts to deposit within 200 more cycles, though perhaps not as the pure film. A functional was run so long at one temperature at most, so growth may start late at others too. Near or below the simulated amounts of C* and N*, DFT's layers rebuild the face or react, so their saturation is unsure, and a real face may go on reacting.", "rev-vdW-DF2": 0.0, "r²SCAN+rVV10": 0.0, "optB88-vdW": 0.0, "RPBE": 0.0}], "agreement": {"margin": 25.0, "all methods but RPBE": {"on_each_member's_sign": {"agree": 0, "disagree": 0, "too_close_to_tell": 3}, "on_each_pair's_order": {"agree": 0, "disagree": 0, "too_close_to_tell": 3}}, "all methods": {"on_each_member's_sign": {"agree": 0, "disagree": 0, "too_close_to_tell": 3}, "on_each_pair's_order": {"agree": 0, "disagree": 0, "too_close_to_tell": 3}}, "r²SCAN+rVV10 against rev-vdW-DF2": {"on_each_member's_sign": {"agree": 0, "disagree": 0, "too_close_to_tell": 3}, "on_each_pair's_order": {"agree": 0, "disagree": 0, "too_close_to_tell": 3}, "mean_difference": 0.0, "mean_absolute_difference_as_percent_of_the_mean_size": null, "mean_absolute_difference_in_changes_between_members_as_percent_of_their_mean_size": null}, "optB88-vdW against rev-vdW-DF2": {"on_each_member's_sign": {"agree": 0, "disagree": 0, "too_close_to_tell": 3}, "on_each_pair's_order": {"agree": 0, "disagree": 0, "too_close_to_tell": 3}, "mean_difference": 0.0, "mean_absolute_difference_as_percent_of_the_mean_size": null, "mean_absolute_difference_in_changes_between_members_as_percent_of_their_mean_size": null}, "RPBE against rev-vdW-DF2": {"on_each_member's_sign": {"agree": 0, "disagree": 0, "too_close_to_tell": 3}, "on_each_pair's_order": {"agree": 0, "disagree": 0, "too_close_to_tell": 3}, "mean_difference": 0.0, "mean_absolute_difference_as_percent_of_the_mean_size": null, "mean_absolute_difference_in_changes_between_members_as_percent_of_their_mean_size": null}}}]}